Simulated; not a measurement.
{"formula": "La2CuGa3", "space_group": "P-6m2", "property": "orbital make-up of the electronic states", "method": {"name": "r²SCAN, with Löwdin's projections of the states", "program": "our DFT code", "known_error": "In our tests on 61 crystals, our DFT code and VASP agreed within 0.05 eV on a centre and 1 point on a share nine times in ten, but another choice of orbitals often changes a share by 10 to 60% of itself, and typically moves a centre by 0.1 eV, or by 0.3 for an early metal's d and 0.7 for a metal's p."}, "notes": ["Our DFT code projects the states on free atoms' orbitals, made orthogonal by Löwdin's method, and our own script averages over energy, so counts and shares are approximate.", "A shell's centre is the mean energy of the middle 80% of its filled states, over all its element's atoms, and its marks are the means around their 10% and 90% points. Its count includes its share of the bonds, so a formally empty shell has one too.", "Energies are from the Fermi level, and states are counted down to −12 eV, or −17 for La 5d, Ga 4s and Ga 4p. A shell may have gaps between its marks, so its centre is a mean and needn't be a level. Weight in a distant band can pull a mark far out, and the centre too.", "Densities of states are of both spins, and are converged to about 5%, except beside narrow peaks and in dips. Those at the Fermi level are averaged over about 0.1 eV, so beside a steep edge they take in its tail.", "The rest of the states lies in shells that aren't named, such as most elements' outer s, or in no orbital, as between the atoms. Most metals' empty p shells aren't projected on, so their neighbours' counts and shares take in part of that weight.", "The d shell of La is wide enough to take in part of the neighbours' states, so its weight in the filled states and at the Fermi level can be too high.", "The f shell of La is empty in the free atom, so its count is mixed in from other states, and its weight in the filled states and at the Fermi level depends much on the projection."], "structure": {"cell": {"a": 4.298, "c": 8.726}, "sites": [["La", "2g", 0, 0, 0.2378], ["Cu", "1c", "1/3", "2/3", 0], ["Ga", "1d", "1/3", "2/3", 0.5], ["Ga", "1e", "2/3", "1/3", 0], ["Ga", "1f", "2/3", "1/3", 0.5]], "relaxed_in": "r²SCAN", "starting_structure": "a guess, made by putting other elements into another crystal's structure, and relaxing or resizing it with learned potentials"}, "values": {"filled_shells": {"La 5d": {"electrons_per_atom": 2.0, "centre_eV": -1.91, "lower_mark_eV": -6.3, "upper_mark_eV": -0.3}, "La 4f": {"electrons_per_atom": 0.1, "centre_eV": -1.39, "lower_mark_eV": -4.3, "upper_mark_eV": -0.2}, "Cu 3d": {"electrons_per_atom": 9.7, "centre_eV": -3.18, "lower_mark_eV": -3.5, "upper_mark_eV": -2.7}, "Ga 4s": {"electrons_per_atom": 1.1, "centre_eV": -6.48, "lower_mark_eV": -8.5, "upper_mark_eV": -3.0}, "Ga 4p": {"electrons_per_atom": 2.3, "centre_eV": -2.05, "lower_mark_eV": -5.8, "upper_mark_eV": -0.4}}, "states_at_the_fermi_level_per_eV_per_atom": 0.74, "mean_states_per_eV_per_atom_in_ranges_from_the_fermi_level": {"−1.5 to 0 eV": 0.69, "−0.3 to 0 eV": 0.55, "0 to 0.3 eV": 0.84, "0 to 1.5 eV": 0.47}, "shares_at_the_fermi_level_percent": {"La 5d": 50, "Ga 4p": 34, "La 4f": 5, "Cu 3d": 4, "Ga 4s": 1, "the rest": 6}, "states_at_the_fermi_level_per_eV_per_atom_of_its_element": {"La 5d": 1.11, "La 4f": 0.11, "Cu 3d": 0.18, "Ga 4s": 0.015, "Ga 4p": 0.51}}, "ground_state": {"method": "r²SCAN", "program": "our DFT code", "energy_above_hull_meV_per_atom": 27, "magnetic_order": "none"}, "notes_on_the_results": {"notes": ["Within 1.5 eV of the Fermi level the density of states, per eV and atom and averaged over about 0.1 eV, is highest (1.27) at −0.65 eV. It stays above half of that from −0.88 to −0.38 eV. Within 1.5 eV of the Fermi level it is lowest (0.12) at +1.30 eV.", "The remaining notes are on the crystal's structure and ground state.", "The crystal's relaxation began in space group P3m1 with 6 atoms in the primitive cell, and ended within 0.03 Å of the higher symmetry of space group P-6m2."]}, "run_times": {"this_property": ["Our DFT code, r²SCAN single point with density of states (6 atoms, 400 k-points, 2,592-point k-mesh for the density of states): 35 s on 16 vCPUs (AMD EPYC)."]}}